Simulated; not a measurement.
{"formula": "InW3O9", "space_group": "P6mm", "property": "phonon-limited electrical resistivity", "method": {"name": "An attempt at harmonic phonons and their coupling to the electrons by linear response in r²SCAN, without spin–orbit coupling", "program": "dft", "known_error": "In our tests, several metals that have been made had an imaginary phonon in PBEsol, and of the 48 that didn't, three had one in r²SCAN."}, "values": {"resistivity_300K_microohm_cm": null}, "structure": {"cell": {"a": 7.408, "c": 3.8}, "sites": [["In", "1a", 0, 0, 0], ["W", "3c", 0.5, 0, 0.2295], ["O", "3c", 0.5, 0, 0.7259], ["O", "6e", 0.2109, 0.7891, 0.2239]], "relaxed_in": "r²SCAN", "starting_structure": "a guess, made by putting other elements into another crystal's structure, and relaxing or resizing it with learned potentials"}, "ground_state": {"method": "r²SCAN", "program": "dft", "energy_above_hull_meV_per_atom": 11, "magnetic_order": "none"}, "notes_on_the_results": {"notes": ["No value is given. In r²SCAN it has an imaginary harmonic phonon, of 6.4i meV at Γ. The crystal may distort, or be held by its atoms' own motion, or the functional may be wrong. Over the two modes of that frequency, O has 61% of the atoms' mean square displacement and In 38%. That displacement is 100% in the plane of a and b. Of the mean square motion between O and its nearest neighbours (W), 18% is along the bonds and the rest across them. Spin–orbit coupling is left out, which may matter with W.", "The remaining notes are on the crystal's structure and ground state.", "The ground state's Fermi level lies about 1.1 eV above a gap of about 0.9 eV, with 1 electron between them for every 13 atoms."]}, "run_times": {"this_property": ["r²SCAN single point (13 atoms, 54 k-points): 7 s on 4 vCPUs (AMD EPYC).", "r²SCAN relaxation, 2 runs (13 atoms, 4 steps): 8 s (250 k-points) and 13 s (637 k-points) on 16 vCPUs (AMD EPYC).", "r²SCAN DFPT electron–phonon coupling with its ground state, Boltzmann resistivity and Eliashberg equations, stopped early after an imaginary phonon (13 atoms, 324 k-points, 12-point q-mesh): 5.8 min on 60 vCPUs (Intel Xeon).", "Together these used 5.9 vCPU-hours."]}}